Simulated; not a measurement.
{"formula": "BiTi2Se6", "space_group": "C2/m", "property": "magnetic ground state among collinear orders", "method": {"name": "r²SCAN+rVV10", "program": "dft", "known_error": "On metals with no moment on V to Ni or in an f shell in our tests, it told rightly whether a magnet has a net moment or is an antiferromagnet in 4 of 7, gave moments to 7 of 18 that have no magnetic order, and made weak magnets' moments several times too large. Its competing phases and elements may have used any of our builds. Put on one zero, their energies agreed within 0.13 meV per atom in nine of ten, but about one magnetic run in fifty ended in another state."}, "notes": ["The values leave out spin–orbit coupling."], "values": {"magnetic_order": "none", "kind_of_order_is_decided_in_this_method": true, "net_moment_μB_per_formula_unit": 0.0}, "structure": {"cell": {"a": 16.685, "b": 3.646, "c": 7.466, "beta": 102.12}, "sites": [["Ti", "4i", 0.3283, 0, 0.6549], ["Bi", "2a", 0, 0, 0], ["Se", "4i", 0.1757, 0, 0.1073], ["Se", "4i", 0.1717, 0, 0.5897], ["Se", "4i", 0.4853, 0, 0.7022]], "relaxed_in": "r²SCAN+rVV10", "starting_structure": "a guess, made by putting other elements into a known structure and scaling its cell"}, "ground_state": {"method": "r²SCAN+rVV10", "program": "dft", "energy_above_hull_meV_per_atom": 92}, "notes_on_the_results": {"notes": ["No lower state came from starting with parallel spins."]}}